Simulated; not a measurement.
{"series": "Wet etching by OH⁻, with 1 further water molecule: M(OH)₃–OM(OH)₃", "what_changes": "the element M", "about": "These values are gathered from the members' own records, and the series may have further members that aren't given here. A pair of members is compared in the methods that have both. The methods disagree on it if two put it in opposite orders, each by more than any stated margin, and it's otherwise too close to tell if one is within that margin. Signs are counted likewise. A percentage is null where the mean size is within the margin. Agreement between methods doesn't show that they're right.", "quantities": [{"quantity": "the free-energy barrier at 25 °C, in kJ/mol, as the largest rise from the separate reactants, their complex or an intermediate", "methods_and_checks": ["Each cluster is a free molecule, whose name gives the bond that breaks after a dash, or as atoms 1 and 2 of its SMILES, and one step's rate isn't a film's etch rate. The functionals' values are def2-TZVPD single points by PySCF 2.15.1, in SMD water unless another continuum is named, on B3LYP-D4's structures, which a learned potential proposed, and with B3LYP-D4's vibrations. Any CCSD(T) is Psi4 1.11's DLPNO, with MP2's correction to the basis limit and ωB97M-V's solvation. The separate reactants are the cluster alone, and the etchant with its waters, each at 1 mol/L but for water, which is pure. Every method's barrier is along the path whose top is the lowest found by ωB97M-V, though it may start from a minimum beside that path, and every method's highest free energy is on that same path, which needn't be the lowest by the other methods. These calculations missed their check against measurements. ωB97M-V's barriers are 13 kJ/mol (17%) off on average for molecules in water, and order 49 of 53 clearly different pairs rightly, but its differences are about as far off as the measured ones are large. Against films' etch rates it's 27 kJ/mol (30%) off for Si, Ge and their compounds, and 44 (54%) too low for metals' oxides. It orders only 24 of 35 clear pairs of films rightly, and wrongly makes nitride faster than silica in dilute HF, and Ge slower than Si in H₂O₂.", "The continuum alone hydrates a small ion too weakly, so with few waters the separate reactants lie too high, by tens of kJ/mol where there are none, and the levels above them are too low. The barrier can still be much higher, with so little water to carry a proton or hydrate the group that leaves.", "Water's own path also runs in such a bath, so a barrier above water's doesn't mean that this etchant slows the step.", {"for": ["Sn(OH)₃–OSn(OH)₃", "Ti(OH)₃–OTi(OH)₃", "Zr(OH)₃–OZr(OH)₃", "Hf(OH)₃–OHf(OH)₃"], "about": "A metal starts with at most four neighbours here, fewer than it has in many solids, and so may react far more easily than its film. Its levels include its uptake of water, which is taken to be fast, so they aren't like for like with a nonmetal's. It can take up only the case's own few waters, which it shares with any second metal, so it may still have too few."}], "members": [{"member": "Si(OH)₃–OSi(OH)₃", "note": "Associative.", "ωB97M-V": 51.6, "PBE0-D3(BJ)": 58.5, "r²SCAN-D4": 54.4, "LC-ωPBE-D3(BJ)": 54.6, "CCSD(T)": 55.0, "ωB97M-V in C-PCM": 50.3}, {"member": "Ge(OH)₃–OGe(OH)₃", "note": "Associative.", "ωB97M-V": 37.1, "PBE0-D3(BJ)": 33.0, "r²SCAN-D4": 34.5, "LC-ωPBE-D3(BJ)": 36.0, "ωB97M-V in C-PCM": 39.5}, {"member": "Sn(OH)₃–OSn(OH)₃", "note": "Hydrolysis.", "ωB97M-V": 47.0, "PBE0-D3(BJ)": 39.0, "r²SCAN-D4": 44.0, "LC-ωPBE-D3(BJ)": 45.7, "ωB97M-V in C-PCM": 48.7}, {"member": "Ti(OH)₃–OTi(OH)₃", "note": "Hydrolysis.", "ωB97M-V": 29.0, "PBE0-D3(BJ)": 33.2, "r²SCAN-D4": 28.7, "LC-ωPBE-D3(BJ)": 30.1, "ωB97M-V in C-PCM": 25.2}, {"member": "Zr(OH)₃–OZr(OH)₃", "note": "Hydrolysis.", "ωB97M-V": 56.5, "PBE0-D3(BJ)": 49.8, "r²SCAN-D4": 52.1, "LC-ωPBE-D3(BJ)": 55.5, "ωB97M-V in C-PCM": 72.4}, {"member": "Hf(OH)₃–OHf(OH)₃", "note": "Hydrolysis.", "ωB97M-V": 59.3, "PBE0-D3(BJ)": 48.5, "r²SCAN-D4": 51.5, "LC-ωPBE-D3(BJ)": 58.0, "ωB97M-V in C-PCM": 77.8}], "agreement": {"margin": 4.0, "all methods": {"on_each_member's_sign": {"agree": 6, "disagree": 0}, "on_each_pair's_order": {"agree": 10, "disagree": 2, "too_close_to_tell": 3}}, "PBE0-D3(BJ) against ωB97M-V": {"on_each_member's_sign": {"agree": 6, "disagree": 0}, "on_each_pair's_order": {"agree": 11, "disagree": 2, "too_close_to_tell": 2}, "mean_difference": -3.08, "mean_absolute_difference_as_percent_of_the_mean_size": 14.5, "mean_absolute_difference_in_changes_between_members_as_percent_of_their_mean_size": 59.6}, "r²SCAN-D4 against ωB97M-V": {"on_each_member's_sign": {"agree": 6, "disagree": 0}, "on_each_pair's_order": {"agree": 12, "disagree": 0, "too_close_to_tell": 3}, "mean_difference": -2.55, "mean_absolute_difference_as_percent_of_the_mean_size": 7.5, "mean_absolute_difference_in_changes_between_members_as_percent_of_their_mean_size": 30.7}, "LC-ωPBE-D3(BJ) against ωB97M-V": {"on_each_member's_sign": {"agree": 6, "disagree": 0}, "on_each_pair's_order": {"agree": 12, "disagree": 0, "too_close_to_tell": 3}, "mean_difference": -0.1, "mean_absolute_difference_as_percent_of_the_mean_size": 3.1, "mean_absolute_difference_in_changes_between_members_as_percent_of_their_mean_size": 13.4}, "ωB97M-V in C-PCM against ωB97M-V": {"on_each_member's_sign": {"agree": 6, "disagree": 0}, "on_each_pair's_order": {"agree": 13, "disagree": 0, "too_close_to_tell": 2}, "mean_difference": 5.57, "mean_absolute_difference_as_percent_of_the_mean_size": 15.5, "mean_absolute_difference_in_changes_between_members_as_percent_of_their_mean_size": 76.4}}}, {"quantity": "the path's highest free energy above the separate reactants at 25 °C, in kJ/mol", "methods_and_checks": ["Each cluster is a free molecule, whose name gives the bond that breaks after a dash, or as atoms 1 and 2 of its SMILES, and one step's rate isn't a film's etch rate. The functionals' values are def2-TZVPD single points by PySCF 2.15.1, in SMD water unless another continuum is named, on B3LYP-D4's structures, which a learned potential proposed, and with B3LYP-D4's vibrations. Any CCSD(T) is Psi4 1.11's DLPNO, with MP2's correction to the basis limit and ωB97M-V's solvation. The separate reactants are the cluster alone, and the etchant with its waters, each at 1 mol/L but for water, which is pure. Every method's barrier is along the path whose top is the lowest found by ωB97M-V, though it may start from a minimum beside that path, and every method's highest free energy is on that same path, which needn't be the lowest by the other methods. These calculations missed their check against measurements. ωB97M-V's barriers are 13 kJ/mol (17%) off on average for molecules in water, and order 49 of 53 clearly different pairs rightly, but its differences are about as far off as the measured ones are large. Against films' etch rates it's 27 kJ/mol (30%) off for Si, Ge and their compounds, and 44 (54%) too low for metals' oxides. It orders only 24 of 35 clear pairs of films rightly, and wrongly makes nitride faster than silica in dilute HF, and Ge slower than Si in H₂O₂.", "The continuum alone hydrates a small ion too weakly, so with few waters the separate reactants lie too high, by tens of kJ/mol where there are none, and the levels above them are too low. The barrier can still be much higher, with so little water to carry a proton or hydrate the group that leaves.", "Water's own path also runs in such a bath, so a barrier above water's doesn't mean that this etchant slows the step.", {"for": ["Sn(OH)₃–OSn(OH)₃", "Ti(OH)₃–OTi(OH)₃", "Zr(OH)₃–OZr(OH)₃", "Hf(OH)₃–OHf(OH)₃"], "about": "A metal starts with at most four neighbours here, fewer than it has in many solids, and so may react far more easily than its film. Its levels include its uptake of water, which is taken to be fast, so they aren't like for like with a nonmetal's. It can take up only the case's own few waters, which it shares with any second metal, so it may still have too few."}], "members": [{"member": "Si(OH)₃–OSi(OH)₃", "ωB97M-V": -1.0, "PBE0-D3(BJ)": 0.6, "r²SCAN-D4": -6.9, "LC-ωPBE-D3(BJ)": 5.1, "CCSD(T)": 2.7, "ωB97M-V in C-PCM": -19.5}, {"member": "Ge(OH)₃–OGe(OH)₃", "ωB97M-V": -22.6, "PBE0-D3(BJ)": -21.7, "r²SCAN-D4": -31.0, "LC-ωPBE-D3(BJ)": -15.7, "ωB97M-V in C-PCM": -47.2}, {"member": "Sn(OH)₃–OSn(OH)₃", "ωB97M-V": -91.3, "PBE0-D3(BJ)": -84.7, "r²SCAN-D4": -98.3, "LC-ωPBE-D3(BJ)": -85.0, "ωB97M-V in C-PCM": -123.8}, {"member": "Ti(OH)₃–OTi(OH)₃", "ωB97M-V": -35.2, "PBE0-D3(BJ)": -33.3, "r²SCAN-D4": -38.7, "LC-ωPBE-D3(BJ)": -32.5, "ωB97M-V in C-PCM": -60.2}, {"member": "Zr(OH)₃–OZr(OH)₃", "ωB97M-V": -38.8, "PBE0-D3(BJ)": -30.0, "r²SCAN-D4": -41.3, "LC-ωPBE-D3(BJ)": -32.7, "ωB97M-V in C-PCM": -77.5}, {"member": "Hf(OH)₃–OHf(OH)₃", "ωB97M-V": -48.8, "PBE0-D3(BJ)": -39.5, "r²SCAN-D4": -50.1, "LC-ωPBE-D3(BJ)": -42.8, "ωB97M-V in C-PCM": -86.4}], "agreement": {"margin": 4.0, "all methods": {"on_each_member's_sign": {"agree": 5, "disagree": 1}, "on_each_pair's_order": {"agree": 14, "disagree": 0, "too_close_to_tell": 1}}, "PBE0-D3(BJ) against ωB97M-V": {"on_each_member's_sign": {"agree": 5, "disagree": 0, "too_close_to_tell": 1}, "on_each_pair's_order": {"agree": 14, "disagree": 0, "too_close_to_tell": 1}, "mean_difference": 4.85, "mean_absolute_difference_as_percent_of_the_mean_size": 12.2, "mean_absolute_difference_in_changes_between_members_as_percent_of_their_mean_size": 12.8}, "r²SCAN-D4 against ωB97M-V": {"on_each_member's_sign": {"agree": 5, "disagree": 0, "too_close_to_tell": 1}, "on_each_pair's_order": {"agree": 14, "disagree": 0, "too_close_to_tell": 1}, "mean_difference": -4.77, "mean_absolute_difference_as_percent_of_the_mean_size": 12.0, "mean_absolute_difference_in_changes_between_members_as_percent_of_their_mean_size": 9.6}, "LC-ωPBE-D3(BJ) against ωB97M-V": {"on_each_member's_sign": {"agree": 5, "disagree": 0, "too_close_to_tell": 1}, "on_each_pair's_order": {"agree": 14, "disagree": 0, "too_close_to_tell": 1}, "mean_difference": 5.68, "mean_absolute_difference_as_percent_of_the_mean_size": 14.3, "mean_absolute_difference_in_changes_between_members_as_percent_of_their_mean_size": 4.1}, "ωB97M-V in C-PCM against ωB97M-V": {"on_each_member's_sign": {"agree": 5, "disagree": 0, "too_close_to_tell": 1}, "on_each_pair's_order": {"agree": 14, "disagree": 0, "too_close_to_tell": 1}, "mean_difference": -29.5, "mean_absolute_difference_as_percent_of_the_mean_size": 74.4, "mean_absolute_difference_in_changes_between_members_as_percent_of_their_mean_size": 27.6}}}]}